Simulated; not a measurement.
{"material": "Pbam Pb₃O₄(110) on I4/mcm TlSe(110)", "family": "junctions of semiconductors and insulators", "design": {"substrate": "TlSe", "film": "Pb3O4", "fit": 1}, "method": "One abrupt interface between two stoichiometric slabs in vacuum, at 0 K, with the film strained to the substrate. Indices are on the axes of each space group's standard setting. Each crystal was relaxed beforehand in r²SCAN+rVV10 in VASP. The learned potential PET-MAD ranked its faces and endings, and with D3 chose the arrangement, and but for magnetic metals and some other magnets set the film's thinning and inner displacements and each slab's far face, which DFT holds as they are. r²SCAN+rVV10 in our DFT code (PAW, 480 eV, dipole correction) relaxed up to 6 Å on each side of the interface, and the same atoms of each slab alone, for up to three pairs of endings. The values are those of the pair with the highest work of separation less the cost of its two cuts, which is the potential's less what the bare slabs gain in DFT. Band edges are those of the unstrained bulk crystals in HSE06, plus any spin–orbit shift from r²SCAN in VASP, lined up by the atoms' potentials in each slab's middle, and followed to the interface along any field there.", "check_against_measurements": {"summary": "The valence offsets were compared with published measurements on 103 pairs, whatever face was measured, and the conduction offsets on 40, many of them derived from measured gaps. They were 0.91 and 0.93 eV off (root mean square). Half of the valence offsets were within 0.38 eV, but 19 missed by over 1 eV, and the worst by 3.9 eV. Sorted afterwards, those with a face that is said to be made neutral by a partly filled plane, or with a warning of a field, did no better than predicting no change, and those with a gap of over 6 eV were about 1.2 eV off. The work and the dipole are unchecked. About a fifth of the library was added after this comparison: most of its magnets, ordered alloys and semimetals, every crystal of over 24 atoms, and those with Pr, Nd or a noble gas.", "properties": {"valence offset": {"bar": "missed, with a mean error in a change of 0.92 eV, against a bar of 0.35 and 1.76 for predicting no change", "least_change_taken_as_resolved": "0.95 eV"}, "conduction offset": {"bar": "missed, with a mean error in a change of 0.70 eV, against a bar of 0.35 and 1.42 for predicting no change", "least_change_taken_as_resolved": "0.95 eV"}}}, "warnings": ["Spin–orbit coupling may close or invert TlSe's gap, which these edges don't allow for, so they may be out by a few tenths of an eV.", "Nothing tests how far the two crystals would react in time, or whether this interface could be grown. Other faces, endings or oxygen contents can give very different values."], "caution": "Some of these results are doubtful; see the notes after them.", "substrate": {"formula": "TlSe", "space_group": "I4/mcm", "lattice_lengths_A": [8.043, 8.043, 7.039], "face": "(110)", "cells_in_the_ending": 1, "outer_planes_before_relaxing": "Tl, Se at 0.8 Å, Tl₂Se₂ at 2.8 Å (the cut goes through a plane of Tl₂, and leaves it partly filled, with Tl)", "on_the_relaxed_bare_face": "each element's outermost atom lies at a depth of 0.0 Å for Tl and 0.5 Å for Se", "hse06_gap_eV": 0.52, "r2scan_rvv10_gap_without_spin_orbit_coupling_eV": 0.17, "spin_orbit_coupling_included": true, "bare_ionisation_energy_eV": 4.45, "bare_electron_affinity_eV": 3.92}, "film": {"formula": "Pb3O4", "space_group": "Pbam", "lattice_lengths_A": [6.808, 9.883, 3.439], "face": "(110)", "cells_in_the_ending": 1, "outer_planes_before_relaxing": "Pb₂O, O at 0.5 Å, O₂ at 1.6 Å, Pb₂O at 2.0 Å", "on_the_relaxed_bare_face": "each element's outermost atom lies at a depth of 0.0 Å for O and 0.1 Å for Pb", "note": "The lattice lengths are the unstrained crystal's, and the bare levels the strained film's.", "hse06_gap_eV": 1.74, "r2scan_rvv10_gap_without_spin_orbit_coupling_eV": 1.23, "spin_orbit_coupling_included": true, "bare_ionisation_energy_eV": 5.57, "bare_electron_affinity_eV": 3.82}, "fit": "2 cells of Pb₃O₄(110) on 2 of TlSe(110), with [001] along [1-1-1], in 80.1 Å² and 176 atoms; the film is strained by +1.8% and −4.7% in the plane and +1.5% along its normal", "values": {"valence_offset_eV": -1.23, "conduction_offset_eV": -0.01, "work_of_separation_J_per_m2": 0.37, "shortest_distance_across_A": 2.74, "interface_dipole_eV": -0.11, "alignment": "between types I and II, as the two conduction edges are nearly level"}, "standard_errors": {}, "definitions": {"valence_offset_eV": "The film's valence edge less the substrate's.", "conduction_offset_eV": "The film's conduction edge less the substrate's.", "work_of_separation_J_per_m2": "The energy to part the interface into two relaxed slabs, with the film still strained.", "shortest_distance_across_A": "The shortest distance between an atom of the substrate and one of the film.", "interface_dipole_eV": "How far joining raises the film's levels against the substrate's, from where a common vacuum level puts them."}, "search": ["the learned potential PET-MAD, with D3's dispersion, relaxed 32 placings, and has a work of separation of 0.39 J/m² for this one", "TlSe ends, before relaxing and in one cell of its face, in Tl, Se at 0.8 Å, Tl₂Se₂ at 2.8 Å (the cut goes through a plane of Tl₂, and leaves it partly filled, with Tl)", "Pb₃O₄ ends, before relaxing and in one cell of its face, in Pb₂O, O at 0.5 Å, O₂ at 1.6 Å, Pb₂O at 2.0 Å"], "other_endings": [], "bonding": "shortest distance across 2.74 Å (O–Tl, the film's atom first); contacts within 1.17 times their covalent radii and 0.7 Å of both atoms' shortest: none", "structure": {"cell_A": [[6.688, 0.0, 0.0], [0.721, 11.971, 0.0], [0.0, 0.0, 60.48]], "symbols": "Tl Se Tl Tl Se Se Se Tl Tl Se Tl Tl Se Se Se Tl Tl Se Tl Tl Se Se Se Tl Tl Se Tl Tl Se Se Se Tl Tl Se Tl Tl Se Se Se Tl Tl Se Tl Tl Se Se Se Tl Tl Se Tl Tl Se Se Se Tl Tl Se Tl Tl Se Se Se Tl O Pb Pb O O O Pb Pb O O O Pb Pb O O Pb Pb O O O Pb Pb O O O Pb Pb O O Pb Pb O O O Pb Pb O O O Pb Pb O O Pb Pb O O O Pb Pb O O O Pb Pb O O Pb Pb O O O Pb Pb O O O Pb Pb O O Pb Pb O O O Pb Pb O O O Pb Pb O O Pb Pb O O O Pb Pb O O O Pb Pb O O Pb Pb O O O Pb Pb O O O Pb Pb O", "substrate_atoms": 64, "positions_from_the_learned_potential_A": [[2.74, 4.39, 7.56], [4.29, 1.48, 8.03], [3.2, 0.11, 10.05], [5.33, 2.88, 10.06], [4.33, 5.43, 10.09], [1.21, 3.54, 10.13], [4.26, 1.49, 12.11], [0.93, 1.5, 12.97], [2.78, 4.49, 12.97], [6.12, 4.49, 13.77], [5.2, 2.99, 15.81], [3.34, 0.0, 15.81], [2.53, 2.57, 15.81], [6.01, 0.42, 15.81], [6.12, 4.49, 17.86], [2.78, 4.49, 18.66], [0.93, 1.5, 18.66], [4.27, 1.5, 19.46], [3.34, 0.0, 21.5], [5.2, 2.99, 21.5], [4.38, 5.56, 21.5], [1.17, 3.41, 21.5], [4.27, 1.5, 23.55], [0.93, 1.51, 24.47], [2.78, 4.48, 24.36], [6.1, 4.46, 25.19], [5.09, 3.06, 27.27], [4.12, 11.94, 27.27], [2.5, 2.51, 27.27], [6.01, 0.51, 27.27], [6.15, 4.54, 29.23], [0.87, 1.19, 30.18], [6.44, 10.38, 7.56], [1.31, 7.47, 8.03], [6.9, 6.09, 10.05], [2.34, 8.87, 10.06], [1.35, 11.41, 10.09], [4.92, 9.52, 10.13], [1.28, 7.47, 12.11], [4.63, 7.48, 12.97], [6.48, 10.47, 12.97], [3.14, 10.47, 13.77], [2.21, 8.98, 15.81], [7.05, 5.99, 15.81], [6.24, 8.56, 15.81], [3.02, 6.41, 15.81], [3.14, 10.47, 17.86], [6.48, 10.47, 18.66], [4.63, 7.48, 18.66], [1.29, 7.48, 19.46], [7.05, 5.99, 21.5], [2.21, 8.98, 21.5], [1.4, 11.55, 21.5], [4.88, 9.4, 21.5], [1.29, 7.48, 23.55], [4.65, 7.49, 24.39], [6.48, 10.5, 24.37], [3.16, 10.51, 25.19], [2.13, 9.02, 27.18], [0.44, 5.94, 27.19], [6.22, 8.49, 27.18], [3.04, 6.47, 27.15], [3.1, 10.42, 29.23], [4.6, 7.36, 29.93], [5.82, 2.31, 52.92], [1.32, 9.84, 52.76], [0.77, 3.81, 52.73], [1.29, 7.44, 52.42], [1.48, 11.84, 51.44], [6.34, 9.48, 51.28], [5.82, 1.26, 51.07], [6.28, 7.27, 51.06], [6.22, 5.1, 50.81], [0.84, 2.65, 50.64], [1.23, 7.16, 49.59], [1.51, 10.69, 49.24], [1.2, 4.72, 49.24], [5.79, 0.31, 49.11], [6.24, 6.11, 47.3], [0.88, 1.68, 47.15], [1.22, 7.69, 47.13], [1.55, 11.2, 46.79], [1.11, 3.76, 45.76], [5.9, 1.28, 45.6], [6.18, 5.13, 45.35], [6.53, 11.11, 45.35], [6.45, 8.97, 45.09], [1.21, 6.49, 44.93], [1.49, 11.03, 43.9], [1.11, 2.56, 43.57], [1.44, 8.55, 43.54], [6.12, 4.14, 43.4], [6.47, 9.96, 41.61], [1.12, 5.54, 41.46], [1.45, 11.54, 41.44], [1.06, 3.08, 41.1], [1.34, 7.61, 40.07], [6.13, 5.14, 39.92], [6.41, 8.98, 39.66], [6.05, 2.99, 39.66], [5.97, 0.85, 39.4], [1.44, 10.34, 39.25], [1.0, 2.91, 38.21], [1.34, 6.41, 37.89], [0.95, 0.44, 37.86], [6.35, 7.99, 37.72], [6.06, 1.82, 35.91], [1.37, 9.34, 35.83], [1.02, 3.43, 35.78], [1.33, 6.95, 35.41], [1.68, 11.44, 34.41], [6.41, 9.01, 34.17], [6.05, 0.87, 33.96], [6.33, 6.85, 33.92], [6.27, 4.65, 33.67], [1.05, 2.24, 33.53], [1.31, 6.7, 32.55], [1.75, 10.16, 32.38], [1.28, 4.31, 32.22], [6.78, 11.86, 32.03], [2.48, 2.31, 52.92], [4.66, 9.84, 52.76], [4.11, 3.81, 52.73], [4.63, 7.44, 52.42], [4.83, 11.84, 51.44], [3.0, 9.48, 51.28], [2.47, 1.26, 51.07], [2.94, 7.27, 51.06], [2.88, 5.1, 50.81], [4.19, 2.65, 50.64], [4.57, 7.16, 49.59], [4.85, 10.69, 49.24], [4.55, 4.72, 49.24], [2.44, 0.31, 49.11], [2.89, 6.11, 47.3], [4.23, 1.68, 47.15], [4.56, 7.69, 47.13], [4.89, 11.2, 46.79], [4.45, 3.76, 45.76], [2.55, 1.28, 45.6], [2.83, 5.13, 45.35], [3.19, 11.11, 45.35], [3.11, 8.97, 45.09], [4.56, 6.49, 44.93], [4.83, 11.03, 43.9], [4.45, 2.56, 43.57], [4.78, 8.55, 43.54], [2.77, 4.14, 43.4], [3.13, 9.96, 41.61], [4.46, 5.54, 41.46], [4.79, 11.54, 41.44], [4.41, 3.08, 41.1], [4.69, 7.61, 40.07], [2.78, 5.14, 39.92], [3.06, 8.98, 39.66], [2.7, 2.99, 39.66], [2.62, 0.85, 39.4], [4.79, 10.34, 39.25], [4.34, 2.91, 38.21], [4.68, 6.41, 37.89], [4.29, 0.44, 37.86], [3.0, 7.99, 37.72], [2.71, 1.84, 35.9], [4.73, 9.4, 35.73], [4.38, 3.42, 35.82], [4.7, 6.95, 35.39], [5.04, 11.45, 34.32], [3.04, 9.0, 34.21], [2.68, 0.87, 33.97], [2.99, 6.82, 33.97], [2.93, 4.65, 33.81], [4.4, 2.23, 33.57], [4.62, 6.7, 32.53], [5.1, 10.38, 32.18], [4.56, 4.16, 32.27], [3.33, 11.83, 32.09]], "relaxed_positions_A": [[2.74, 4.39, 7.56], [4.29, 1.48, 8.03], [3.2, 0.11, 10.05], [5.33, 2.88, 10.06], [4.33, 5.43, 10.09], [1.21, 3.54, 10.13], [4.26, 1.49, 12.11], [0.93, 1.5, 12.97], [2.78, 4.49, 12.97], [6.12, 4.49, 13.77], [5.2, 2.99, 15.81], [3.34, 0.0, 15.81], [2.53, 2.57, 15.81], [6.01, 0.42, 15.81], [6.12, 4.49, 17.86], [2.78, 4.49, 18.66], [0.93, 1.5, 18.66], [4.27, 1.5, 19.46], [3.34, 0.0, 21.5], [5.2, 2.99, 21.5], [4.38, 5.56, 21.5], [1.17, 3.41, 21.5], [4.27, 1.5, 23.55], [0.92, 1.51, 24.41], [2.78, 4.48, 24.35], [6.1, 4.47, 25.17], [5.11, 3.05, 27.24], [4.1, 11.97, 27.21], [2.49, 2.54, 27.32], [6.01, 0.49, 27.31], [6.1, 4.6, 29.23], [0.85, 1.19, 30.06], [6.44, 10.38, 7.56], [1.31, 7.47, 8.03], [6.9, 6.09, 10.05], [2.34, 8.87, 10.06], [1.35, 11.41, 10.09], [4.92, 9.52, 10.13], [1.28, 7.47, 12.11], [4.63, 7.48, 12.97], [6.48, 10.47, 12.97], [3.14, 10.47, 13.77], [2.21, 8.98, 15.81], [7.05, 5.99, 15.81], [6.24, 8.56, 15.81], [3.02, 6.41, 15.81], [3.14, 10.47, 17.86], [6.48, 10.47, 18.66], [4.63, 7.48, 18.66], [1.29, 7.48, 19.46], [7.05, 5.99, 21.5], [2.21, 8.98, 21.5], [1.4, 11.55, 21.5], [4.88, 9.4, 21.5], [1.29, 7.48, 23.55], [4.64, 7.49, 24.35], [6.48, 10.49, 24.35], [3.15, 10.51, 25.16], [2.14, 9.02, 27.16], [0.42, 5.98, 27.16], [6.21, 8.53, 27.23], [3.04, 6.46, 27.19], [3.08, 10.46, 29.22], [4.58, 7.38, 29.8], [5.85, 2.29, 52.84], [1.34, 9.83, 52.68], [0.8, 3.8, 52.65], [1.31, 7.43, 52.34], [1.51, 11.83, 51.36], [6.37, 9.47, 51.19], [5.84, 1.24, 50.98], [6.31, 7.25, 50.98], [6.25, 5.09, 50.72], [0.87, 2.64, 50.55], [1.26, 7.14, 49.51], [1.54, 10.67, 49.15], [1.23, 4.7, 49.16], [5.81, 0.3, 49.03], [6.26, 6.09, 47.21], [0.91, 1.67, 47.07], [1.24, 7.67, 47.05], [1.58, 11.18, 46.71], [1.14, 3.74, 45.68], [5.92, 1.27, 45.52], [6.2, 5.11, 45.27], [6.56, 11.09, 45.26], [6.48, 8.95, 45.01], [1.24, 6.48, 44.85], [1.51, 11.01, 43.82], [1.13, 2.54, 43.49], [1.46, 8.54, 43.46], [6.14, 4.13, 43.32], [6.5, 9.94, 41.53], [1.14, 5.52, 41.38], [1.47, 11.53, 41.36], [1.09, 3.07, 41.02], [1.37, 7.6, 39.99], [6.15, 5.12, 39.83], [6.43, 8.96, 39.58], [6.07, 2.97, 39.58], [5.99, 0.83, 39.32], [1.47, 10.33, 39.16], [1.02, 2.89, 38.13], [1.36, 6.39, 37.81], [0.98, 0.42, 37.78], [6.37, 7.98, 37.63], [6.07, 1.8, 35.84], [1.37, 9.32, 35.74], [1.03, 3.42, 35.64], [1.33, 6.93, 35.34], [1.7, 11.43, 34.34], [6.41, 8.99, 34.11], [6.05, 0.85, 33.89], [6.33, 6.83, 33.84], [6.28, 4.64, 33.58], [1.05, 2.24, 33.5], [1.32, 6.69, 32.48], [1.76, 10.18, 32.27], [1.29, 4.32, 32.11], [6.79, 11.85, 31.97], [2.51, 2.29, 52.84], [4.69, 9.83, 52.68], [4.14, 3.8, 52.65], [4.66, 7.43, 52.34], [4.85, 11.83, 51.36], [3.02, 9.47, 51.19], [2.5, 1.24, 50.98], [2.96, 7.25, 50.98], [2.9, 5.09, 50.72], [4.21, 2.64, 50.55], [4.6, 7.14, 49.51], [4.88, 10.67, 49.15], [4.57, 4.7, 49.16], [2.47, 0.3, 49.03], [2.92, 6.09, 47.21], [4.25, 1.67, 47.07], [4.59, 7.67, 47.05], [4.92, 11.18, 46.71], [4.48, 3.74, 45.68], [2.58, 1.27, 45.52], [2.86, 5.11, 45.27], [3.22, 11.09, 45.26], [3.14, 8.95, 45.01], [4.58, 6.48, 44.85], [4.86, 11.01, 43.82], [4.48, 2.54, 43.49], [4.81, 8.54, 43.46], [2.8, 4.13, 43.32], [3.15, 9.94, 41.53], [4.49, 5.52, 41.38], [4.82, 11.53, 41.36], [4.43, 3.07, 41.02], [4.71, 7.6, 39.99], [2.81, 5.12, 39.83], [3.09, 8.96, 39.58], [2.73, 2.97, 39.58], [2.65, 0.83, 39.32], [4.81, 10.33, 39.16], [4.37, 2.89, 38.13], [4.71, 6.39, 37.81], [4.32, 0.42, 37.78], [3.03, 7.98, 37.63], [2.72, 1.83, 35.84], [4.73, 9.37, 35.66], [4.39, 3.4, 35.7], [4.71, 6.94, 35.33], [5.06, 11.43, 34.26], [3.04, 8.97, 34.14], [2.69, 0.86, 33.91], [2.99, 6.81, 33.9], [2.92, 4.64, 33.74], [4.41, 2.23, 33.53], [4.63, 6.67, 32.47], [5.1, 10.37, 32.1], [4.57, 4.19, 32.18], [3.35, 11.83, 32.03]], "largest_force_eV_per_A": 0.066}, "notes_on_the_results": {"warnings": ["TlSe's bare levels, and so the dipole, are those of its partly filled plane, and may be far from a real surface's. So may the line-up, where the crystals hardly bond."]}, "run_times": ["structure search with the learned potential PET-MAD and D3 (176 atoms): 484 s on 16 vCPUs (AMD EPYC).", "r²SCAN+rVV10 potentials and edges of a bulk crystal in our DFT code, 2 runs (8 to 14 atoms): 8 to 18 s each on 16 vCPUs (AMD EPYC, Intel Xeon).", "HSE06 band edges of a bulk crystal in our DFT code, 2 runs (8 to 14 atoms): 10 to 11 s each on 16 vCPUs (AMD EPYC, Intel Xeon).", "r²SCAN+rVV10 relaxation of a slab in our DFT code, 3 runs (64 to 176 atoms): 164 to 1,337 s each on 16 vCPUs (Intel Xeon).", "r²SCAN+rVV10 single point of a slab in our DFT code, 3 runs (64 to 176 atoms): 172 to 607 s each on 16 vCPUs (Intel Xeon)."]}